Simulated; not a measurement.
{"material": "P-6m2 WN(10-10) on Cmcm Sr₂Ta₂O₇(010)", "family": "metals on semiconductors and insulators", "design": {"substrate": "Sr2Ta2O7", "film": "WN", "fit": 1}, "method": "One abrupt interface between two stoichiometric slabs in vacuum, at 0 K, with the film strained to the substrate. Indices are on the axes of each space group's standard setting. Each crystal was relaxed beforehand in r²SCAN+rVV10 in VASP. The learned potential PET-MAD ranked its faces and endings, and with D3 chose the arrangement, and but for magnetic metals and some other magnets set the film's thinning and inner displacements and each slab's far face, which DFT holds as they are. r²SCAN+rVV10 in our DFT code (PAW, 480 eV, dipole correction) relaxed up to 6 Å on each side of the interface, and the same atoms of each slab alone, for up to three pairs of endings. The values are those of the pair with the highest work of separation less the cost of its two cuts, which is the potential's less what the bare slabs gain in DFT. Band edges are those of the unstrained bulk crystals in HSE06, plus any spin–orbit shift from r²SCAN in VASP, lined up by the atoms' potentials in each slab's middle, and followed to the interface along any field there.", "check_against_measurements": {"summary": "The barriers were compared with published measurements on 249 pairs, whatever face was measured and with a pair's two barriers related by its measured gap, and were 0.45 eV off for electrons and 0.53 for holes (root mean square), with the largest misses on wide gaps. Their differences between two substrates under one metal beat predicting none, though for electrons only narrowly without the gaps of over 5 eV, but those between two metals on one substrate didn't: they were 0.44 eV off against 0.38, though 70% of those measured at 0.2 eV or more had the right sign. The works were compared with those of 62 pairs, mostly from liquid drops on ceramics or glass and then raised by 28% (the median by which the solid metals' calculated surface energies exceed their liquids' measured surface tensions), and were 0.76 J/m² too high on average, most of all on nitrides, SiC and diamond, and their differences were worse than predicting none (1.04 against 0.54 J/m²). The dipole is unchecked. Where two metals' barriers were calculated to differ by 0.65 eV or more, the measured difference was typically a third of that, so a ranking of metals is the calculation's, and may not hold in real contacts. The 25 electron barriers that were calculated at 0.6 eV or less, with 1.5 eV or more for holes, were 0.5 eV too low on average. About a fifth of the library was added after this comparison: most of its magnets, ordered alloys and semimetals, every crystal of over 24 atoms, and those with Pr, Nd or a noble gas. Eleven electron barriers with those metals, seven of them Cr's, were then 0.77 eV off, or 0.43 without Cr on BN, which was 2.2 eV too low. Three more were stopped unfinished.", "properties": {"electron barrier": {"bar": "missed, with an error in a change of substrate of 0.63 eV, against a bar of 0.40 and 1.31 for predicting no change", "least_change_taken_as_resolved": "0.65 eV"}, "hole barrier": {"bar": "missed, with an error in a change of substrate of 0.80 eV, against a bar of 0.40 and 1.71 for predicting no change", "least_change_taken_as_resolved": "0.8 eV"}}, "failed": {"a barrier's change between two metals on one substrate": "an error of 0.44 eV, against a bar of 0.40 and 0.38 for predicting no change", "work of separation": "an error in a change of 1.04 J/m², against a bar of 0.45 and 0.54 for predicting no change"}}, "known_limit": "Against measurements of liquid metals on crystals with a gap, this method's works of separation did worse than predicting no change. They are those of ideal, clean faces, and can be many times the measured ones, above all on diamond, SiC and nitrides. Our DFT code often warns that a k-mesh, which is shifted off Γ, lacks the crystal's symmetry. For 107 bulk crystals with that warning, the HSE06 gaps were within 0.1 eV of VASP's. Its effect on the slabs is untested.", "warnings": ["Nothing tests how far the two crystals would react in time, or whether this interface could be grown. Other faces, endings or oxygen contents can give very different values."], "caution": "Some of these results are doubtful; see the notes after them.", "substrate": {"formula": "Sr2Ta2O7", "space_group": "Cmcm", "lattice_lengths_A": [3.955, 27.185, 5.689], "face": "(010)", "cells_in_the_ending": 1, "outer_planes_before_relaxing": "SrO₂, TaO at 1.6 Å", "on_the_relaxed_bare_face": "each element's outermost atom lies at a depth of 0.0 Å for O, 0.4 Å for Sr and 1.1 Å for Ta", "hse06_gap_eV": 4.36, "r2scan_rvv10_gap_without_spin_orbit_coupling_eV": 3.43, "spin_orbit_coupling_included": true, "bare_ionisation_energy_eV": 7.56, "bare_electron_affinity_eV": 3.2}, "film": {"formula": "WN", "space_group": "P-6m2", "lattice_lengths_A": [2.845, 2.845, 2.888], "face": "(10-10)", "cells_in_the_ending": 1, "outer_planes_before_relaxing": "N, W at 0.8 Å, N at 2.5 Å", "on_the_relaxed_bare_face": "each element's outermost atom lies at a depth of 0.0 Å for N and 0.7 Å for W", "note": "The lattice lengths are the unstrained crystal's, and the bare levels the strained film's.", "bare_work_function_eV": 5.22}, "fit": "8 cells of WN(10-10) on 3 of Sr₂Ta₂O₇(010), with [1-210] along [001], in 67.5 Å² and 212 atoms; the film is strained by +2.7% and +0.0% in the plane and −0.9% along its normal", "values": {"electron_barrier_eV": 0.46, "hole_barrier_eV": 3.9, "work_of_separation_J_per_m2": 1.27, "shortest_distance_across_A": 2.06, "interface_dipole_eV": 1.56}, "standard_errors": {}, "definitions": {"electron_barrier_eV": "The substrate's conduction edge less the Fermi level.", "hole_barrier_eV": "The Fermi level less the substrate's valence edge.", "work_of_separation_J_per_m2": "The energy to part the interface into two relaxed slabs, with the film still strained.", "shortest_distance_across_A": "The shortest distance between an atom of the substrate and one of the film.", "interface_dipole_eV": "How far joining raises the film's levels against the substrate's, from where a common vacuum level puts them."}, "search": ["the learned potential PET-MAD, with D3's dispersion, relaxed 32 placings, and has a work of separation of 0.54 J/m² for this one", "Sr₂Ta₂O₇ ends, before relaxing and in one cell of its face, in SrO₂, TaO at 1.6 Å", "WN ends, before relaxing and in one cell of its face, in N, W at 0.8 Å, N at 2.5 Å"], "other_endings": [], "bonding": "shortest distance across 2.06 Å (W–O, the film's atom first); contacts within 1.17 times their covalent radii and 0.7 Å of both atoms' shortest: W–O 4.4 per nm² at 2.06–2.64 Å, N–Sr 5.9 per nm² at 2.63–2.71 Å", "structure": {"cell_A": [[0.0, 5.689, 0.0], [-11.865, 0.0, 0.0], [0.0, 0.0, 51.2]], "symbols": "Sr O O Ta O O O Ta Sr O O O O Sr Ta O O O Ta O O Sr Sr O O Ta O O O Ta Sr O O O O Sr Ta O O O Ta O O Sr Sr O O Ta O O O Ta Sr O O O O Sr Ta O O O Ta O O Sr Sr O O Ta O O O Ta Sr O O O O Sr Ta O O O Ta O O Sr Sr O O Ta O O O Ta Sr O O O O Sr Ta O O O Ta O O Sr Sr O O Ta O O O Ta Sr O O O O Sr Ta O O O Ta O O Sr W N W N W N W N W N W N W N W N W N W N W N W N W N W N W N W N W N W N W N W N W N W N W N W N W N W N W N W N W N W N W N W N W N W N W N W N W N W N W N W N", "substrate_atoms": 132, "positions_from_the_learned_potential_A": [[-7.91, 4.26, 7.33], [-5.93, 2.86, 6.82], [-5.93, 5.66, 6.84], [-5.93, 1.42, 7.94], [-7.91, 1.42, 8.31], [-5.94, 2.82, 9.66], [-5.93, 0.03, 9.67], [-5.93, 4.27, 10.9], [-7.9, 1.42, 10.91], [-7.91, 4.27, 11.11], [-5.93, 2.84, 12.39], [-5.93, 0.0, 12.39], [-3.95, 1.42, 13.67], [-3.95, 4.27, 13.84], [-5.93, 1.42, 13.88], [-5.93, 2.89, 15.09], [-5.93, 5.64, 15.09], [-3.95, 4.27, 16.45], [-5.93, 4.27, 16.74], [-5.93, 2.91, 18.01], [-5.93, 5.63, 18.01], [-3.95, 1.42, 18.18], [-5.93, 4.27, 20.19], [-7.91, 2.78, 20.36], [-7.91, 0.06, 20.36], [-7.91, 1.42, 21.63], [-5.93, 1.42, 21.91], [-3.95, 2.8, 23.27], [-3.95, 0.05, 23.27], [-7.91, 4.27, 24.48], [-5.93, 1.42, 24.52], [-5.93, 4.27, 24.7], [-7.91, 2.84, 25.98], [-7.91, 0.0, 25.98], [-5.93, 1.37, 27.27], [-5.92, 4.3, 27.45], [-7.91, 1.43, 27.48], [-7.85, 2.92, 28.65], [-7.99, 5.66, 28.68], [-5.93, 4.49, 30.1], [-7.91, 4.28, 30.38], [-4.01, 2.81, 31.46], [-3.81, 5.65, 31.59], [-5.93, 1.27, 31.57], [-3.95, 4.26, 7.33], [-1.98, 2.86, 6.82], [-1.98, 5.66, 6.84], [-1.98, 1.42, 7.94], [-3.95, 1.42, 8.31], [-1.98, 2.82, 9.66], [-1.98, 0.03, 9.67], [-1.97, 4.27, 10.9], [-3.95, 1.42, 10.91], [-3.95, 4.27, 11.11], [-1.98, 2.84, 12.39], [-1.98, 0.0, 12.39], [-0.0, 1.42, 13.67], [-0.0, 4.27, 13.84], [-1.98, 1.42, 13.88], [-1.98, 2.89, 15.09], [-1.98, 5.64, 15.09], [-0.0, 4.27, 16.45], [-1.98, 4.27, 16.74], [-1.98, 2.91, 18.01], [-1.98, 5.63, 18.01], [-0.0, 1.42, 18.18], [-1.98, 4.27, 20.19], [-3.95, 2.78, 20.36], [-3.95, 0.06, 20.36], [-3.95, 1.42, 21.63], [-1.98, 1.42, 21.91], [-0.0, 2.8, 23.27], [-0.0, 0.05, 23.27], [-3.95, 4.27, 24.48], [-1.98, 1.42, 24.52], [-1.98, 4.27, 24.7], [-3.95, 2.84, 25.98], [-3.95, 0.0, 25.98], [-1.98, 1.44, 27.26], [-1.97, 4.26, 27.46], [-3.95, 1.43, 27.48], [-4.0, 2.93, 28.65], [-3.88, 5.67, 28.7], [-1.96, 4.19, 30.06], [-3.95, 4.28, 30.39], [-0.03, 2.93, 31.69], [-11.85, 0.05, 31.52], [-1.96, 1.48, 31.23], [-11.86, 4.26, 7.33], [-9.89, 2.86, 6.82], [-9.89, 5.66, 6.84], [-9.89, 1.42, 7.94], [-11.86, 1.42, 8.31], [-9.89, 2.82, 9.66], [-9.89, 0.03, 9.67], [-9.88, 4.27, 10.9], [-11.86, 1.42, 10.91], [-11.86, 4.27, 11.11], [-9.89, 2.84, 12.39], [-9.89, 0.0, 12.39], [-7.91, 1.42, 13.67], [-7.91, 4.27, 13.84], [-9.89, 1.42, 13.88], [-9.89, 2.89, 15.09], [-9.89, 5.64, 15.09], [-7.91, 4.27, 16.45], [-9.89, 4.27, 16.74], [-9.89, 2.91, 18.01], [-9.89, 5.63, 18.01], [-7.91, 1.42, 18.18], [-9.89, 4.27, 20.19], [0.0, 2.78, 20.36], [0.0, 0.06, 20.36], [0.0, 1.42, 21.63], [-9.89, 1.42, 21.91], [-7.91, 2.8, 23.27], [-7.91, 0.05, 23.27], [0.0, 4.27, 24.48], [-9.89, 1.42, 24.52], [-9.89, 4.27, 24.7], [0.0, 2.84, 25.98], [0.0, 0.0, 25.98], [-9.89, 1.46, 27.27], [-9.89, 4.26, 27.46], [-11.86, 1.41, 27.49], [-0.02, 2.82, 28.75], [-11.85, 5.61, 28.67], [-9.9, 4.12, 30.07], [-11.86, 4.27, 30.43], [-7.81, 2.82, 31.47], [-8.06, 5.67, 31.54], [-9.9, 1.54, 31.32], [-8.99, 0.01, 44.38], [-7.5, 1.44, 43.69], [-8.97, 1.44, 42.05], [-7.5, 2.86, 41.21], [-8.99, 0.02, 39.59], [-7.51, 1.44, 38.78], [-8.99, 1.43, 37.14], [-7.5, 2.85, 36.41], [-8.96, 5.69, 34.73], [-7.45, 1.43, 34.09], [-6.02, 0.01, 44.38], [-4.53, 1.44, 43.69], [-6.01, 1.44, 42.05], [-4.53, 2.86, 41.21], [-6.02, 0.02, 39.59], [-4.54, 1.44, 38.78], [-6.02, 1.43, 37.17], [-4.52, 2.85, 36.4], [-6.01, 5.68, 34.8], [-4.58, 1.43, 34.08], [-3.05, 0.01, 44.38], [-1.56, 1.44, 43.69], [-3.04, 1.44, 42.05], [-1.57, 2.86, 41.21], [-3.06, 0.02, 39.59], [-1.57, 1.44, 38.78], [-3.04, 1.43, 37.13], [-1.55, 2.86, 36.34], [-3.06, 5.69, 34.71], [-1.6, 1.43, 34.0], [-0.09, 0.01, 44.38], [-10.46, 1.44, 43.69], [-0.08, 1.44, 42.05], [-10.47, 2.86, 41.21], [-0.09, 0.02, 39.59], [-10.47, 1.44, 38.78], [-0.08, 1.43, 37.1], [-10.47, 2.86, 36.35], [-0.08, 5.69, 34.68], [-10.41, 1.43, 34.01], [-8.99, 2.86, 44.38], [-7.5, 4.28, 43.69], [-8.97, 4.28, 42.05], [-7.5, 0.02, 41.21], [-8.99, 2.86, 39.59], [-7.51, 4.28, 38.78], [-8.99, 4.28, 37.14], [-7.51, 0.01, 36.41], [-8.96, 2.87, 34.74], [-7.48, 4.27, 34.1], [-6.02, 2.86, 44.38], [-4.53, 4.28, 43.69], [-6.01, 4.28, 42.05], [-4.53, 0.02, 41.21], [-6.02, 2.86, 39.59], [-4.54, 4.28, 38.78], [-6.02, 4.28, 37.18], [-4.51, 0.01, 36.4], [-6.01, 2.87, 34.79], [-4.55, 4.27, 34.09], [-3.05, 2.86, 44.38], [-1.56, 4.28, 43.69], [-3.04, 4.28, 42.05], [-1.57, 0.02, 41.21], [-3.06, 2.86, 39.59], [-1.57, 4.28, 38.78], [-3.04, 4.28, 37.13], [-1.56, 0.01, 36.34], [-3.06, 2.87, 34.72], [-1.59, 4.28, 34.02], [-0.09, 2.86, 44.38], [-10.46, 4.28, 43.69], [-0.08, 4.28, 42.05], [-10.47, 0.02, 41.21], [-0.09, 2.86, 39.59], [-10.47, 4.28, 38.78], [-0.09, 4.28, 37.1], [-10.47, 0.01, 36.35], [-0.08, 2.88, 34.66], [-10.43, 4.28, 34.03]], "relaxed_positions_A": [[-7.91, 4.26, 7.33], [-5.93, 2.86, 6.82], [-5.93, 5.66, 6.84], [-5.93, 1.42, 7.94], [-7.91, 1.42, 8.31], [-5.94, 2.82, 9.66], [-5.93, 0.03, 9.67], [-5.93, 4.27, 10.9], [-7.9, 1.42, 10.91], [-7.91, 4.27, 11.11], [-5.93, 2.84, 12.39], [-5.93, 0.0, 12.39], [-3.95, 1.42, 13.67], [-3.95, 4.27, 13.84], [-5.93, 1.42, 13.88], [-5.93, 2.89, 15.09], [-5.93, 5.64, 15.09], [-3.95, 4.27, 16.45], [-5.93, 4.27, 16.74], [-5.93, 2.91, 18.01], [-5.93, 5.63, 18.01], [-3.95, 1.42, 18.18], [-5.93, 4.27, 20.19], [-7.91, 2.78, 20.36], [-7.91, 0.06, 20.36], [-7.91, 1.42, 21.63], [-5.93, 1.42, 21.91], [-3.95, 2.8, 23.27], [-3.95, 0.05, 23.27], [-7.91, 4.27, 24.48], [-5.93, 1.42, 24.52], [-5.93, 4.27, 24.7], [-7.91, 2.84, 25.98], [-7.91, 0.0, 25.98], [-5.93, 1.38, 27.29], [-5.93, 4.3, 27.43], [-7.91, 1.44, 27.48], [-7.91, 2.93, 28.65], [-8.04, 5.67, 28.67], [-5.93, 4.5, 29.97], [-7.87, 4.32, 30.36], [-4.1, 2.86, 31.45], [-3.87, 5.7, 31.53], [-5.94, 1.3, 31.85], [-3.95, 4.26, 7.33], [-1.98, 2.86, 6.82], [-1.98, 5.66, 6.84], [-1.98, 1.42, 7.94], [-3.95, 1.42, 8.31], [-1.98, 2.82, 9.66], [-1.98, 0.03, 9.67], [-1.97, 4.27, 10.9], [-3.95, 1.42, 10.91], [-3.95, 4.27, 11.11], [-1.98, 2.84, 12.39], [-1.98, 0.0, 12.39], [0.0, 1.42, 13.67], [0.0, 4.27, 13.84], [-1.98, 1.42, 13.88], [-1.98, 2.89, 15.09], [-1.98, 5.64, 15.09], [0.0, 4.27, 16.45], [-1.98, 4.27, 16.74], [-1.98, 2.91, 18.01], [-1.98, 5.63, 18.01], [0.0, 1.42, 18.18], [-1.98, 4.27, 20.19], [-3.95, 2.78, 20.36], [-3.95, 0.06, 20.36], [-3.95, 1.42, 21.63], [-1.98, 1.42, 21.91], [0.0, 2.8, 23.27], [0.0, 0.05, 23.27], [-3.95, 4.27, 24.48], [-1.98, 1.42, 24.52], [-1.98, 4.27, 24.7], [-3.95, 2.84, 25.98], [-3.95, 0.0, 25.98], [-1.96, 1.45, 27.25], [-2.01, 4.28, 27.44], [-3.96, 1.44, 27.48], [-3.95, 2.93, 28.65], [-3.83, 5.67, 28.67], [-1.95, 4.19, 30.09], [-4.0, 4.32, 30.36], [-0.01, 3.02, 31.76], [-11.87, 0.07, 31.61], [-2.1, 1.59, 31.3], [-11.86, 4.26, 7.33], [-9.89, 2.86, 6.82], [-9.89, 5.66, 6.84], [-9.89, 1.42, 7.94], [-11.86, 1.42, 8.31], [-9.89, 2.82, 9.66], [-9.89, 0.03, 9.67], [-9.88, 4.27, 10.9], [-11.86, 1.42, 10.91], [-11.86, 4.27, 11.11], [-9.89, 2.84, 12.39], [-9.89, 0.0, 12.39], [-7.91, 1.42, 13.67], [-7.91, 4.27, 13.84], [-9.89, 1.42, 13.88], [-9.89, 2.89, 15.09], [-9.89, 5.64, 15.09], [-7.91, 4.27, 16.45], [-9.89, 4.27, 16.74], [-9.89, 2.91, 18.01], [-9.89, 5.63, 18.01], [-7.91, 1.42, 18.18], [-9.89, 4.27, 20.19], [0.0, 2.78, 20.36], [0.0, 0.06, 20.36], [0.0, 1.42, 21.63], [-9.89, 1.42, 21.91], [-7.91, 2.8, 23.27], [-7.91, 0.05, 23.27], [0.0, 4.27, 24.48], [-9.89, 1.42, 24.52], [-9.89, 4.27, 24.7], [0.0, 2.84, 25.98], [0.0, 0.0, 25.98], [-9.9, 1.45, 27.25], [-9.85, 4.28, 27.44], [-11.87, 1.45, 27.46], [-0.0, 2.81, 28.79], [-11.86, 5.62, 28.7], [-9.92, 4.18, 30.09], [-11.87, 4.38, 30.33], [-7.77, 2.86, 31.45], [-8.0, 5.7, 31.53], [-9.78, 1.59, 31.3], [-8.91, -0.15, 44.63], [-7.42, 1.28, 43.94], [-8.9, 1.28, 42.3], [-7.42, 2.7, 41.46], [-8.91, -0.14, 39.84], [-7.43, 1.28, 39.03], [-8.84, 1.28, 37.4], [-7.36, 2.69, 36.64], [-8.75, 5.52, 34.83], [-7.26, 1.26, 34.22], [-5.94, -0.15, 44.63], [-4.45, 1.28, 43.94], [-5.93, 1.28, 42.3], [-4.46, 2.7, 41.46], [-5.94, -0.14, 39.84], [-4.46, 1.28, 39.03], [-5.94, 1.27, 37.47], [-4.53, 2.69, 36.64], [-5.94, 5.53, 34.99], [-4.63, 1.26, 34.22], [-2.98, -0.15, 44.63], [-1.49, 1.28, 43.94], [-2.96, 1.28, 42.3], [-1.49, 2.7, 41.46], [-2.98, -0.14, 39.84], [-1.5, 1.28, 39.03], [-3.04, 1.28, 37.4], [-1.88, 2.7, 36.48], [-3.14, 5.52, 34.82], [-2.0, 1.26, 33.91], [-0.01, -0.15, 44.63], [-10.38, 1.28, 43.94], [0.0, 1.28, 42.3], [-10.39, 2.7, 41.46], [-0.01, -0.14, 39.84], [-10.39, 1.28, 39.03], [-0.01, -0.33, 36.08], [-10.01, 2.7, 36.48], [-0.01, 6.5, 33.97], [-9.89, 1.26, 33.91], [-8.91, 2.7, 44.63], [-7.42, 4.12, 43.94], [-8.9, 4.12, 42.3], [-7.42, -0.14, 41.46], [-8.91, 2.7, 39.84], [-7.43, 4.12, 39.03], [-8.82, 4.11, 37.4], [-7.33, -0.14, 36.65], [-8.73, 2.68, 34.82], [-7.26, 4.12, 34.25], [-5.94, 2.7, 44.63], [-4.45, 4.12, 43.94], [-5.93, 4.12, 42.3], [-4.46, -0.14, 41.46], [-5.94, 2.7, 39.84], [-4.46, 4.12, 39.03], [-5.94, 4.12, 37.48], [-4.55, -0.14, 36.65], [-5.94, 2.71, 34.99], [-4.63, 4.12, 34.24], [-2.98, 2.7, 44.63], [-1.49, 4.12, 43.94], [-2.96, 4.12, 42.3], [-1.49, -0.14, 41.46], [-2.98, 2.7, 39.84], [-1.5, 4.12, 39.03], [-3.06, 4.11, 37.4], [-1.94, -0.15, 36.53], [-3.16, 2.68, 34.82], [-2.04, 4.09, 33.91], [-0.01, 2.7, 44.63], [-10.38, 4.12, 43.94], [0.0, 4.12, 42.3], [-10.39, -0.14, 41.46], [-0.01, 2.7, 39.84], [-10.39, 4.12, 39.03], [-0.01, 2.86, 35.77], [-9.95, -0.15, 36.53], [-0.01, 4.01, 33.57], [-9.84, 4.09, 33.9]], "largest_force_eV_per_A": 0.07}, "notes_on_the_results": {"warnings": ["The joined cell has rearranged, moving an atom of W in WN by 2.1 Å, and another search could end elsewhere.", "The crystals have begun to react or mix, and the values include that. These atoms have lost at least half of their shortest bonds to their own crystal, and are bonded to the other: 2 W of WN (from N to O)."]}, "run_times": ["structure search with the learned potential PET-MAD and D3 (212 atoms): 367 s on 16 vCPUs (AMD EPYC).", "r²SCAN+rVV10 potentials and edges of a bulk crystal in our DFT code (22 atoms): 7 s on 16 vCPUs (AMD EPYC).", "HSE06 band edges of a bulk crystal in our DFT code (22 atoms): 16 s on 60 vCPUs (Intel Xeon).", "r²SCAN+rVV10 relaxation of a slab in our DFT code, 5 runs (80 to 212 atoms): 57 to 3,784 s each on 16 vCPUs (AMD EPYC, Intel Xeon).", "r²SCAN+rVV10 single point of a slab in our DFT code (212 atoms): 366 s on 60 vCPUs (Intel Xeon).", "r²SCAN+rVV10 single point of a slab in our DFT code, 2 runs (80 to 132 atoms): 36 to 316 s each on 16 vCPUs (AMD EPYC, Intel Xeon)."]}